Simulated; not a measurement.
{"material": "F-43m AlSb(110) on Fddd Sc₂Se₃(001)", "family": "junctions of semiconductors and insulators", "design": {"substrate": "Sc2Se3", "film": "AlSb", "fit": 1}, "method": "One abrupt interface between two stoichiometric slabs in vacuum, at 0 K, with the film strained to the substrate. Indices are on the axes of each space group's standard setting. Each crystal was relaxed beforehand in r²SCAN+rVV10 in VASP. The learned potential PET-MAD ranked its faces and endings, and with D3 chose the arrangement, and but for magnetic metals and some other magnets set the film's thinning and inner displacements and each slab's far face, which DFT holds as they are. r²SCAN+rVV10 in our DFT code (PAW, 480 eV, dipole correction) relaxed up to 6 Å on each side of the interface, and the same atoms of each slab alone, for up to three pairs of endings. The values are those of the pair with the highest work of separation less the cost of its two cuts, which is the potential's less what the bare slabs gain in DFT. Band edges are those of the unstrained bulk crystals in HSE06, plus any spin–orbit shift from r²SCAN in VASP, lined up by the atoms' potentials in each slab's middle, and followed to the interface along any field there.", "check_against_measurements": {"summary": "The valence offsets were compared with published measurements on 103 pairs, whatever face was measured, and the conduction offsets on 40, many of them derived from measured gaps. They were 0.91 and 0.93 eV off (root mean square). Half of the valence offsets were within 0.38 eV, but 19 missed by over 1 eV, and the worst by 3.9 eV. Sorted afterwards, those with a face that is said to be made neutral by a partly filled plane, or with a warning of a field, did no better than predicting no change, and those with a gap of over 6 eV were about 1.2 eV off. The work and the dipole are unchecked. About a fifth of the library was added after this comparison: most of its magnets, ordered alloys and semimetals, every crystal of over 24 atoms, and those with Pr, Nd or a noble gas.", "properties": {"valence offset": {"bar": "missed, with a mean error in a change of 0.92 eV, against a bar of 0.35 and 1.76 for predicting no change", "least_change_taken_as_resolved": "0.95 eV"}, "conduction offset": {"bar": "missed, with a mean error in a change of 0.70 eV, against a bar of 0.35 and 1.42 for predicting no change", "least_change_taken_as_resolved": "0.95 eV"}}}, "known_limit": "Our DFT code often warns that a k-mesh, which is shifted off Γ, lacks the crystal's symmetry. For 107 bulk crystals with that warning, the HSE06 gaps were within 0.1 eV of VASP's. Its effect on the slabs is untested.", "warnings": ["Nothing tests how far the two crystals would react in time, or whether this interface could be grown. Other faces, endings or oxygen contents can give very different values."], "caution": "Some of these results are doubtful; see the notes after them.", "substrate": {"formula": "Sc2Se3", "space_group": "Fddd", "lattice_lengths_A": [7.689, 10.84, 23.003], "face": "(001)", "cells_in_the_ending": 1, "outer_planes_before_relaxing": "ScSe₂, Sc₂Se₂ at 1.9 Å", "on_the_relaxed_bare_face": "each element's outermost atom lies at a depth of 0.0 Å for Se and 0.4 Å for Sc", "hse06_gap_eV": 1.25, "r2scan_rvv10_gap_without_spin_orbit_coupling_eV": 0.9, "spin_orbit_coupling_included": true, "bare_ionisation_energy_eV": 5.46, "bare_electron_affinity_eV": 4.21}, "film": {"formula": "AlSb", "space_group": "F-43m", "lattice_lengths_A": [6.165, 6.165, 6.165], "face": "(110)", "cells_in_the_ending": 1, "outer_planes_before_relaxing": "AlSb, AlSb at 2.2 Å", "on_the_relaxed_bare_face": "each element's outermost atom lies at a depth of 0.0 Å for Sb and 0.8 Å for Al", "note": "The lattice lengths are the unstrained crystal's, and the bare levels the strained film's.", "hse06_gap_eV": 1.55, "r2scan_rvv10_gap_without_spin_orbit_coupling_eV": 1.45, "spin_orbit_coupling_included": true, "bare_ionisation_energy_eV": 5.14, "bare_electron_affinity_eV": 3.59}, "fit": "3 cells of AlSb(110) on 2 of Sc₂Se₃(001), with [1-1-2] along [100], in 83.3 Å² and 146 atoms; the film is strained by +1.8% and +1.5% in the plane and −1.0% along its normal", "values": {"valence_offset_eV": 0.22, "conduction_offset_eV": 0.52, "work_of_separation_J_per_m2": 0.38, "shortest_distance_across_A": 2.46, "interface_dipole_eV": -0.1, "alignment": "staggered (type II), with the lower conduction edge in Sc₂Se₃ and the higher valence edge in AlSb"}, "standard_errors": {}, "definitions": {"valence_offset_eV": "The film's valence edge less the substrate's.", "conduction_offset_eV": "The film's conduction edge less the substrate's.", "work_of_separation_J_per_m2": "The energy to part the interface into two relaxed slabs, with the film still strained.", "shortest_distance_across_A": "The shortest distance between an atom of the substrate and one of the film.", "interface_dipole_eV": "How far joining raises the film's levels against the substrate's, from where a common vacuum level puts them."}, "search": ["the learned potential PET-MAD, with D3's dispersion, relaxed 32 placings, and has a work of separation of 0.52 J/m² for this one", "Sc₂Se₃ ends, before relaxing and in one cell of its face, in ScSe₂, Sc₂Se₂ at 1.9 Å", "AlSb ends, before relaxing and in one cell of its face, in AlSb, AlSb at 2.2 Å"], "other_endings": [], "bonding": "shortest distance across 2.46 Å (Al–Se, the film's atom first); contacts within 1.17 times their covalent radii and 0.7 Å of both atoms' shortest: Al–Se 3.6 per nm² at 2.46–2.62 Å, Sb–Se 1.2 per nm² at 2.87 Å, Sb–Sc 2.4 per nm² at 2.97–3.00 Å", "structure": {"cell_A": [[-4.448, 6.271, 0.0], [-8.842, -6.271, 0.0], [0.0, 0.0, 60.48]], "symbols": "Sc Se Se Sc Se Se Sc Se Se Sc Sc Se Se Sc Se Se Sc Se Se Sc Sc Se Se Sc Se Se Sc Se Se Sc Sc Se Se Sc Se Se Sc Se Se Sc Sc Se Se Sc Se Se Sc Se Se Sc Sc Se Se Sc Se Se Sc Se Se Sc Sc Se Se Sc Se Se Sc Se Se Sc Sc Se Se Sc Se Se Sc Se Se Sc Al Sb Al Sb Al Sb Al Sb Al Sb Al Sb Al Sb Al Sb Al Sb Al Sb Al Sb Al Sb Al Sb Al Sb Al Sb Al Sb Al Sb Al Sb Al Sb Al Sb Al Sb Al Sb Al Sb Al Sb Al Sb Al Sb Al Sb Al Sb Al Sb Al Sb Al Sb Al Sb Al Sb", "substrate_atoms": 80, "positions_from_the_learned_potential_A": [[-11.07, -3.13, 8.14], [-8.99, -1.66, 7.77], [-4.3, 1.65, 7.77], [-7.75, -3.13, 9.63], [-1.09, 1.52, 9.77], [-12.2, -1.52, 9.78], [-9.97, 0.01, 9.64], [-4.42, 1.61, 11.58], [-8.87, -1.61, 11.58], [-2.23, 3.14, 11.68], [-5.55, 3.14, 13.53], [-3.33, 4.67, 13.56], [-9.96, -4.67, 13.56], [-0.0, 0.0, 15.42], [-8.84, -1.58, 15.44], [-4.45, 1.58, 15.44], [-2.22, 3.14, 15.47], [-9.92, -4.72, 17.33], [-3.37, 4.72, 17.33], [-5.55, 3.14, 17.35], [-6.64, -0.0, 19.28], [-4.47, 1.58, 19.31], [-8.82, -1.58, 19.31], [-3.32, 0.0, 21.17], [-3.35, 4.72, 21.19], [-1.1, 1.55, 21.19], [-5.55, 3.14, 21.22], [-8.86, -1.53, 23.08], [-4.43, 1.53, 23.08], [-6.64, -0.0, 23.1], [-3.32, -0.01, 24.95], [-1.11, 1.52, 25.0], [-12.14, -1.58, 25.0], [-2.2, 3.1, 26.83], [-4.4, 1.59, 26.94], [-8.82, -1.6, 26.89], [-4.41, 6.22, 26.86], [-3.4, 4.58, 28.9], [-9.8, -4.64, 28.58], [-3.11, 0.06, 28.65], [-4.42, -3.13, 8.14], [-2.35, -1.66, 7.77], [-10.95, 1.65, 7.77], [-5.55, 3.14, 9.63], [-7.74, 1.52, 9.77], [-5.56, -1.52, 9.78], [-3.32, 0.01, 9.64], [-6.62, -4.67, 11.58], [-6.67, 4.67, 11.58], [-4.42, -3.14, 11.68], [-7.74, -3.14, 13.53], [-5.53, -1.6, 13.56], [-7.76, 1.6, 13.56], [-6.65, 0.0, 15.42], [-6.65, 4.69, 15.44], [-6.64, -4.69, 15.44], [-8.87, 3.14, 15.47], [-7.72, 1.55, 17.33], [-5.57, -1.55, 17.33], [-7.74, -3.14, 17.35], [0.0, 0.0, 19.28], [-6.66, -4.69, 19.31], [-6.63, 4.69, 19.31], [-9.97, 0.0, 21.17], [-5.54, -1.55, 21.19], [-7.75, 1.55, 21.19], [-7.74, -3.14, 21.22], [-2.21, -1.53, 23.08], [-11.08, 1.53, 23.08], [-0.0, -0.0, 23.1], [-9.96, 0.01, 24.98], [-7.76, 1.57, 25.11], [-5.55, -1.54, 25.1], [-4.48, -3.11, 26.93], [-11.04, 1.48, 27.04], [-6.65, 4.65, 26.92], [-6.61, 0.03, 26.96], [-5.35, -1.37, 28.97], [-8.01, 1.5, 28.81], [-9.98, -0.3, 28.77], [-6.99, -0.46, 51.93], [-7.43, 2.04, 52.71], [-8.75, 2.51, 50.43], [-10.94, 0.93, 50.32], [-6.57, -0.61, 48.18], [-7.3, 1.99, 48.2], [-8.78, 2.52, 46.03], [-10.97, 0.94, 46.03], [-6.55, -0.62, 43.87], [-7.28, 1.99, 43.87], [-8.78, 2.52, 41.72], [-10.97, 0.94, 41.72], [-6.55, -0.62, 39.56], [-7.28, 1.99, 39.56], [-8.78, 2.52, 37.4], [-10.97, 0.94, 37.4], [-6.6, -0.66, 35.3], [-7.27, 1.94, 35.22], [-8.72, 2.43, 33.02], [-11.05, 1.02, 32.8], [-6.41, -0.82, 31.14], [-6.78, 1.89, 31.09], [-5.53, 3.72, 51.93], [-1.52, -0.05, 52.71], [-2.84, 0.42, 50.43], [-5.02, -1.16, 50.32], [-5.1, 3.57, 48.18], [-1.39, -0.1, 48.2], [-2.87, 0.43, 46.03], [-5.06, -1.15, 46.03], [-5.09, 3.56, 43.87], [-1.37, -0.1, 43.87], [-2.87, 0.43, 41.72], [-5.06, -1.15, 41.72], [-5.09, 3.56, 39.56], [-1.37, -0.1, 39.56], [-2.87, 0.43, 37.4], [-5.06, -1.15, 37.4], [-5.09, 3.56, 35.24], [-1.26, -0.09, 35.35], [-2.93, 0.41, 33.4], [-4.98, -1.27, 33.27], [-4.8, 3.84, 30.92], [-1.71, -0.22, 31.22], [-8.46, -4.64, 51.93], [-8.9, -2.14, 52.71], [-10.21, -1.67, 50.43], [-3.56, 3.02, 50.32], [-8.03, -4.79, 48.18], [-8.77, -2.19, 48.2], [-10.24, -1.66, 46.03], [-3.59, 3.03, 46.03], [-8.02, -4.8, 43.87], [-8.74, -2.19, 43.87], [-10.24, -1.66, 41.72], [-3.59, 3.03, 41.72], [-8.02, -4.8, 39.56], [-8.74, -2.19, 39.56], [-10.24, -1.66, 37.4], [-3.59, 3.03, 37.4], [-7.94, -4.76, 35.16], [-8.78, -2.18, 35.26], [-10.24, -1.54, 33.13], [-3.51, 3.04, 33.11], [-8.69, -4.59, 31.0], [-8.81, -1.92, 30.95]], "relaxed_positions_A": [[-11.07, -3.13, 8.14], [-8.99, -1.66, 7.77], [-4.3, 1.65, 7.77], [-7.75, -3.13, 9.63], [-1.09, 1.52, 9.77], [-12.2, -1.52, 9.78], [-9.97, 0.01, 9.64], [-4.42, 1.61, 11.58], [-8.87, -1.61, 11.58], [-2.23, 3.14, 11.68], [-5.55, 3.14, 13.53], [-3.33, 4.67, 13.56], [-9.96, -4.67, 13.56], [0.0, 0.0, 15.42], [-8.84, -1.58, 15.44], [-4.45, 1.58, 15.44], [-2.22, 3.14, 15.47], [-9.92, -4.72, 17.33], [-3.37, 4.72, 17.33], [-5.55, 3.14, 17.35], [-6.64, 0.0, 19.28], [-4.47, 1.58, 19.31], [-8.82, -1.58, 19.31], [-3.32, 0.0, 21.17], [-3.35, 4.72, 21.19], [-1.1, 1.55, 21.19], [-5.55, 3.14, 21.22], [-8.86, -1.53, 23.08], [-4.43, 1.53, 23.08], [-6.64, 0.0, 23.1], [-3.34, -0.03, 24.99], [-1.13, 1.49, 25.01], [-12.15, -1.58, 24.99], [-2.22, 3.11, 26.83], [-4.4, 1.58, 26.97], [-8.83, -1.64, 26.84], [-4.4, 6.19, 26.88], [-3.4, 4.59, 28.91], [-9.8, -4.64, 28.6], [-3.15, 0.03, 28.67], [-4.42, -3.13, 8.14], [-2.35, -1.66, 7.77], [-10.95, 1.65, 7.77], [-5.55, 3.14, 9.63], [-7.74, 1.52, 9.77], [-5.56, -1.52, 9.78], [-3.32, 0.01, 9.64], [-6.62, -4.67, 11.58], [-6.67, 4.67, 11.58], [-4.42, -3.14, 11.68], [-7.74, -3.14, 13.53], [-5.53, -1.6, 13.56], [-7.76, 1.6, 13.56], [-6.65, 0.0, 15.42], [-6.65, 4.69, 15.44], [-6.64, -4.69, 15.44], [-8.87, 3.14, 15.47], [-7.72, 1.55, 17.33], [-5.57, -1.55, 17.33], [-7.74, -3.14, 17.35], [0.0, 0.0, 19.28], [-6.66, -4.69, 19.31], [-6.63, 4.69, 19.31], [-9.97, 0.0, 21.17], [-5.54, -1.55, 21.19], [-7.75, 1.55, 21.19], [-7.74, -3.14, 21.22], [-2.21, -1.53, 23.08], [-11.08, 1.53, 23.08], [0.0, 0.0, 23.1], [-9.96, -0.0, 24.98], [-7.76, 1.57, 25.05], [-5.56, -1.55, 25.09], [-4.48, -3.21, 26.92], [-11.1, 1.49, 26.96], [-6.68, 4.64, 26.94], [-6.68, 0.02, 26.96], [-5.37, -1.39, 29.0], [-8.0, 1.46, 28.78], [-9.96, -0.24, 28.68], [-6.96, -0.39, 51.98], [-7.4, 2.11, 52.76], [-8.72, 2.58, 50.48], [-10.91, 1.0, 50.36], [-6.54, -0.54, 48.22], [-7.27, 2.06, 48.25], [-8.75, 2.59, 46.08], [-10.94, 1.01, 46.08], [-6.52, -0.55, 43.92], [-7.25, 2.06, 43.92], [-8.75, 2.59, 41.76], [-10.94, 1.01, 41.76], [-6.52, -0.55, 39.61], [-7.25, 2.06, 39.61], [-8.75, 2.59, 37.45], [-10.94, 1.01, 37.45], [-6.55, -0.59, 35.33], [-7.25, 2.01, 35.28], [-8.68, 2.5, 33.07], [-11.04, 1.1, 32.84], [-6.4, -0.7, 31.12], [-6.7, 1.97, 31.28], [-5.5, 3.79, 51.98], [-1.49, 0.02, 52.76], [-2.81, 0.49, 50.48], [-4.99, -1.09, 50.36], [-5.07, 3.64, 48.22], [-1.36, -0.03, 48.25], [-2.84, 0.5, 46.08], [-5.03, -1.08, 46.08], [-5.06, 3.63, 43.92], [-1.34, -0.03, 43.92], [-2.84, 0.5, 41.76], [-5.03, -1.08, 41.76], [-5.06, 3.63, 39.61], [-1.34, -0.03, 39.61], [-2.84, 0.5, 37.45], [-5.03, -1.08, 37.45], [-5.06, 3.63, 35.27], [-1.26, -0.02, 35.38], [-2.94, 0.48, 33.42], [-4.98, -1.22, 33.28], [-4.79, 3.86, 30.96], [-1.7, -0.18, 31.25], [-8.43, -4.57, 51.98], [-8.87, -2.07, 52.76], [-10.18, -1.6, 50.48], [-3.53, 3.09, 50.36], [-8.0, -4.72, 48.22], [-8.74, -2.12, 48.25], [-10.21, -1.59, 46.08], [-3.56, 3.1, 46.08], [-7.99, -4.73, 43.92], [-8.71, -2.12, 43.92], [-10.21, -1.59, 41.76], [-3.56, 3.1, 41.76], [-7.99, -4.73, 39.61], [-8.71, -2.12, 39.61], [-10.21, -1.59, 37.45], [-3.56, 3.1, 37.45], [-7.92, -4.69, 35.2], [-8.74, -2.11, 35.3], [-10.2, -1.46, 33.16], [-3.46, 3.13, 33.16], [-8.73, -4.51, 30.99], [-8.8, -1.84, 30.95]], "largest_force_eV_per_A": 0.026}, "notes_on_the_results": {"warnings": ["The joined cell has next to no gap in r²SCAN, so the offsets depend on how the states there are filled."]}, "run_times": ["structure search with the learned potential PET-MAD and D3 (146 atoms): 192 s on 16 vCPUs (AMD EPYC).", "r²SCAN+rVV10 potentials and edges of a bulk crystal in our DFT code, 2 runs (2 to 20 atoms): 8 to 9 s each on 16 vCPUs (AMD EPYC).", "HSE06 band edges of a bulk crystal in our DFT code (20 atoms): 35 s on 60 vCPUs (AMD EPYC).", "HSE06 band edges of a bulk crystal in our DFT code (2 atoms): 15 s on 16 vCPUs (AMD EPYC).", "r²SCAN+rVV10 relaxation of a slab in our DFT code, 3 runs (66 to 146 atoms): 51 to 464 s each on 16 vCPUs (AMD EPYC, Intel Xeon).", "r²SCAN+rVV10 single point of a slab in our DFT code, 3 runs (66 to 146 atoms): 56 to 225 s each on 16 vCPUs (AMD EPYC, Intel Xeon)."]}